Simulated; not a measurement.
{"title": "A surface atom desorbs with its end groups (the surface: 4H-SiC(000-1), with one F on each top C atom; the site: 1; the atom's end groups: F₂; the atom's bonds to the solid: 2; the earlier steps: 1 × F₂; what leaves with it: F₂)", "sort": "a surface atom desorbs with its end groups", "series": [{"series": "A surface atom desorbs with its end groups (the atom's end groups: F₂; the atom's bonds to the solid: 2; the earlier steps: 1 × F₂; what leaves with it: F₂)", "what_changes": "the surface and its site", "here": "4H-SiC(000-1), with one F on each top C atom; site 1; (*Si)₂CF₂"}], "method": "The structures were to be converged with r²SCAN+rVV10 on a slab, in VASP 6.6.1, after any search for them with a learned potential.", "no_result": "An earlier step's product didn't relax, or didn't hold together, in DFT. ", "run_times": ["r²SCAN+rVV10 relaxation in VASP, with the learned potential PET-MAD choosing the steps (120 atoms): 377 s on 16 vCPUs (AMD EPYC).", "r²SCAN+rVV10 single point in VASP, after a rough start in RPBE, 3 runs (120 to 122 atoms): 210 to 1,023 s each on 32 vCPUs (AMD EPYC).", "search for the lowest product with the learned potential PET-MAD and D3(BJ) (122 atoms): 343 s on 16 vCPUs (AMD EPYC).", "r²SCAN+rVV10 relaxation in VASP, with the learned potential PET-MAD choosing the steps, 2 runs (120 to 122 atoms): 251 to 548 s each on 32 vCPUs (AMD EPYC).", "r²SCAN+rVV10 relaxation of a molecule in VASP, with the learned potential PET-MAD choosing the steps (2 atoms): 123 s on 8 vCPUs (AMD EPYC).", "r²SCAN+rVV10 single point of a molecule in VASP, after a rough start in RPBE (2 atoms): 95 s on 8 vCPUs (AMD EPYC)."]}